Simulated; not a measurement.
{"series": "The slip by 1/2[1 -1 0] on (1 1 1), in the shuffle set in zinc-blende ZnSe, by normal strain", "what_changes": "the normal strain", "about": "These values are gathered from the members' own records, and the series may have further members that aren't given here. A pair of members is compared in the methods that have both. The methods disagree on it if two put it in opposite orders, each by more than any stated margin, and it's otherwise too close to tell if one is within that margin. Signs are counted likewise. A percentage is null where the mean size is within the margin. Agreement between methods doesn't show that they're right.", "quantities": [{"quantity": "the highest energy on the straight path, in mJ/m²", "methods_and_checks": [{"for": ["−3% of normal strain", "+3% of normal strain"], "about": "r²SCAN relaxed a member in the DFT code, with plane waves and PAW, and any other functional is a single point on that structure, scaled to its own volume but for HSE06 and TASK. The strain lies along the normal, with the plane's lattice held. Every functional's energy is at r²SCAN's constant normal stress, and counts the work done against that, which is most of the strain's effect, so their agreement on it says little. The energy of slip hasn't been checked against measurements. The effect of strain or of carriers hasn't been checked against measurements."}, {"for": ["none"], "about": "r²SCAN relaxed a member in the DFT code, with plane waves and PAW, and any other functional is a single point on that structure, scaled to its own volume but for HSE06 and TASK. The energy of slip hasn't been checked against measurements."}], "members": [{"member": "−3% of normal strain", "r2SCAN": 878.0, "HSE06": 846.0, "PBEsol": 804.0, "LDA": 852.0}, {"member": "none", "r2SCAN": 866.0, "HSE06": 840.0, "PBEsol": 807.0, "LDA": 860.0}, {"member": "+3% of normal strain", "r2SCAN": 840.0, "HSE06": 819.0, "PBEsol": 798.0, "LDA": 858.0}], "agreement": {"margin": 5.0, "all methods": {"on_each_member's_sign": {"agree": 3, "disagree": 0}, "on_each_pair's_order": {"agree": 0, "disagree": 2, "too_close_to_tell": 1}}, "HSE06 against r2SCAN": {"on_each_member's_sign": {"agree": 3, "disagree": 0}, "on_each_pair's_order": {"agree": 3, "disagree": 0}, "mean_difference": -26.3, "mean_absolute_difference_as_percent_of_the_mean_size": 3.1, "mean_absolute_difference_in_changes_between_members_as_percent_of_their_mean_size": 28.9}, "PBEsol against r2SCAN": {"on_each_member's_sign": {"agree": 3, "disagree": 0}, "on_each_pair's_order": {"agree": 2, "disagree": 0, "too_close_to_tell": 1}, "mean_difference": -58.3, "mean_absolute_difference_as_percent_of_the_mean_size": 6.8, "mean_absolute_difference_in_changes_between_members_as_percent_of_their_mean_size": 84.2}, "LDA against r2SCAN": {"on_each_member's_sign": {"agree": 3, "disagree": 0}, "on_each_pair's_order": {"agree": 0, "disagree": 2, "too_close_to_tell": 1}, "mean_difference": -4.67, "mean_absolute_difference_as_percent_of_the_mean_size": 1.9, "mean_absolute_difference_in_changes_between_members_as_percent_of_their_mean_size": 115.8}}}, {"quantity": "the highest energy on the path that relaxes sideways, in mJ/m²", "methods_and_checks": [{"for": ["−3% of normal strain", "+3% of normal strain"], "about": "r²SCAN relaxed a member in the DFT code, with plane waves and PAW, and any other functional is a single point on that structure, scaled to its own volume but for HSE06 and TASK. The strain lies along the normal, with the plane's lattice held. Every functional's energy is at r²SCAN's constant normal stress, and counts the work done against that, which is most of the strain's effect, so their agreement on it says little. The energy of slip hasn't been checked against measurements. The effect of strain or of carriers hasn't been checked against measurements."}, {"for": ["none"], "about": "r²SCAN relaxed a member in the DFT code, with plane waves and PAW, and any other functional is a single point on that structure, scaled to its own volume but for HSE06 and TASK. The energy of slip hasn't been checked against measurements."}], "members": [{"member": "−3% of normal strain", "r2SCAN": 716.0, "HSE06": 696.0, "PBEsol": 650.0, "LDA": 692.0}, {"member": "none", "r2SCAN": 758.0, "HSE06": 745.0, "PBEsol": 707.0, "LDA": 751.0}, {"member": "+3% of normal strain", "r2SCAN": 775.0, "HSE06": 764.0, "PBEsol": 741.0, "LDA": 791.0}], "agreement": {"margin": 5.0, "all methods": {"on_each_member's_sign": {"agree": 3, "disagree": 0}, "on_each_pair's_order": {"agree": 3, "disagree": 0}}, "HSE06 against r2SCAN": {"on_each_member's_sign": {"agree": 3, "disagree": 0}, "on_each_pair's_order": {"agree": 3, "disagree": 0}, "mean_difference": -14.7, "mean_absolute_difference_as_percent_of_the_mean_size": 2.0, "mean_absolute_difference_in_changes_between_members_as_percent_of_their_mean_size": 15.3}, "PBEsol against r2SCAN": {"on_each_member's_sign": {"agree": 3, "disagree": 0}, "on_each_pair's_order": {"agree": 3, "disagree": 0}, "mean_difference": -50.3, "mean_absolute_difference_as_percent_of_the_mean_size": 6.7, "mean_absolute_difference_in_changes_between_members_as_percent_of_their_mean_size": 54.2}, "LDA against r2SCAN": {"on_each_member's_sign": {"agree": 3, "disagree": 0}, "on_each_pair's_order": {"agree": 3, "disagree": 0}, "mean_difference": -5.0, "mean_absolute_difference_as_percent_of_the_mean_size": 2.1, "mean_absolute_difference_in_changes_between_members_as_percent_of_their_mean_size": 67.8}}}]}